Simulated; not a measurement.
{"material": "amorphous Ge₃₂As₂₈Se₂₄.₈Te₁₅.₂", "family": "chalcogenide glasses", "design": {"Ge": 32, "As": 28, "Sb": 0, "Si": 0, "Ga": 0, "chalcogens": {"Se": 62, "Te": 38}}, "nominal_atomic_percent": {"Ge": 32, "As": 28, "Se": 24.8, "Te": 15.2}, "method": "One small cell of this glass, which a learned potential quenched from the melt. r²SCAN-D3 in the DFT code relaxed the atoms without spin, in a cell whose volume the potential had set, and HSE06 was run on the result. A gap lies between a cell's highest filled and lowest empty levels at Γ. The gap without tail states leaves about four orbitals per hundred atoms out of each band. The formation energy is from the elements' crystals, with no correction. The quench is many orders of magnitude faster than any real melt's, and the glass has no hydrogen or pores, so a deposited film may be denser or lighter. This composition may crystallise or unmix when it is really melted. In tests r²SCAN-D3 lowered the potential's resting cells by 20 to 75 meV/atom, so the potential's structures are approximate.", "check_against_measurements": "None of these values has been checked against measurements.", "atoms_in_the_cell": {"As": 22, "Ge": 25, "Se": 19, "Te": 12}, "shows_crystalline_order": false, "formation_energy_ev_per_atom": -0.001, "r2scan_gap_ev": 0.497, "r2scan_gap_without_tail_states_ev": 1.287, "hse06_gap_ev": 0.684, "hse06_gap_without_tail_states_ev": 1.648, "relaxation": {"converged": true, "steps": 18, "energy_change_ev": -2.739, "largest_force_left_ev_per_angstrom": 0.056}, "structure_from_the_learned_potential": {"cubic_cell_side_angstrom": 13.129, "positions_angstrom": {"As": [[2.038, 9.775, 0.843], [4.33, 5.98, 1.607], [8.025, 3.276, 12.321], [0.858, 7.667, 0.271], [2.622, 5.341, 3.283], [8.998, 8.926, 0.359], [7.327, 10.372, 12.269], [11.205, 10.967, 10.927], [8.068, 11.799, 2.801], [11.021, 11.058, 6.827], [0.703, 4.642, 8.524], [12.53, 6.262, 9.893], [3.179, 4.966, 8.687], [12.855, 9.669, 7.638], [7.64, 3.453, 1.721], [5.741, 7.984, 8.12], [9.332, 8.085, 9.037], [1.799, 0.136, 12.565], [7.964, 7.602, 7.034], [0.962, 11.009, 12.111], [10.047, 10.624, 1.797], [0.258, 10.764, 2.337]], "Ge": [[6.234, 11.022, 1.283], [1.865, 1.103, 10.102], [4.094, 1.712, 2.266], [10.39, 12.119, 13.016], [5.726, 10.433, 8.565], [0.381, 13.093, 1.493], [2.66, 6.022, 12.906], [9.964, 4.459, 7.528], [4.888, 2.574, 6.045], [1.222, 3.727, 1.977], [6.429, 8.364, 3.952], [0.827, 9.139, 5.472], [11.192, 6.08, 5.981], [13.039, 2.336, 9.224], [2.493, 10.69, 10.251], [3.558, 6.422, 10.655], [10.439, 4.918, 3.799], [5.241, 3.714, 1.142], [10.15, 2.235, 6.388], [4.734, 8.719, 5.84], [0.6, 6.794, 2.556], [11.55, 7.579, 8.01], [10.577, 4.701, 9.951], [9.775, 10.505, 8.871], [3.593, 2.536, 8.897]], "Se": [[8.974, 5.408, 11.613], [11.321, 2.608, 10.812], [5.615, 3.473, 11.903], [7.713, 5.195, 7.289], [12.293, 8.081, 4.056], [2.665, 2.027, 6.675], [2.63, 7.595, 5.64], [10.868, 8.785, 11.932], [1.61, 12.277, 8.728], [10.313, 2.54, 4.026], [7.921, 10.218, 4.582], [4.958, 9.3, 2.256], [1.816, 3.752, 12.794], [7.737, 11.741, 8.672], [12.179, 4.947, 1.974], [1.564, 11.114, 4.339], [5.863, 2.17, 8.203], [11.431, 0.902, 0.87], [4.745, 11.3, 10.583]], "Te": [[2.176, 8.29, 9.385], [5.012, 4.999, 5.153], [4.378, 11.203, 6.476], [8.07, 12.918, 12.251], [8.302, 0.474, 6.34], [4.356, 12.883, 0.527], [5.756, 0.992, 4.157], [5.963, 7.317, 10.778], [12.159, 0.789, 7.237], [8.367, 5.828, 2.439], [0.265, 4.69, 5.924], [1.467, 1.486, 3.355]]}}, "structure_relaxed_by_dft": {"cubic_cell_side_angstrom": 13.129, "positions_angstrom": {"As": [[2.606, 9.864, 0.711], [4.348, 5.943, 1.637], [7.711, 3.221, 12.017], [1.128, 7.893, 0.013], [2.441, 5.433, 3.095], [8.764, 8.908, 0.505], [6.993, 10.455, 12.816], [11.273, 10.572, 10.982], [8.582, 11.517, 3.27], [10.829, 11.019, 6.791], [0.449, 4.476, 8.741], [12.361, 6.196, 10.055], [3.008, 4.928, 8.618], [12.731, 9.665, 7.417], [7.506, 3.21, 1.411], [5.739, 8.153, 8.058], [9.272, 8.024, 9.062], [2.402, 0.192, 12.345], [7.908, 7.438, 7.055], [1.39, 11.06, 12.077], [10.207, 10.35, 1.793], [0.602, 10.782, 1.954]], "Ge": [[6.455, 11.078, 2.015], [1.549, 0.932, 10.083], [4.128, 1.889, 2.875], [10.378, 11.874, 12.972], [5.905, 10.637, 8.335], [0.686, 0.001, 1.025], [2.898, 6.178, 12.787], [9.886, 4.487, 7.54], [4.925, 2.705, 6.395], [1.2, 3.945, 1.571], [6.793, 7.841, 4.284], [0.684, 9.284, 5.197], [11.04, 6.106, 6.045], [12.651, 2.159, 9.294], [2.57, 10.583, 10.02], [3.746, 6.545, 10.489], [10.479, 4.941, 3.6], [5.009, 3.552, 1.112], [10.031, 2.276, 6.319], [4.773, 9.161, 5.368], [0.621, 6.912, 2.203], [11.5, 7.507, 8.057], [10.434, 4.608, 9.995], [9.726, 10.425, 8.939], [3.279, 2.375, 8.859]], "Se": [[8.855, 5.319, 11.655], [11.133, 2.577, 11.043], [5.276, 3.485, 11.822], [7.551, 5.104, 7.553], [12.335, 8.027, 3.808], [2.718, 1.801, 6.558], [2.651, 7.967, 5.345], [10.529, 8.534, 12.008], [1.418, 12.137, 8.638], [10.447, 2.505, 3.97], [8.515, 9.601, 4.738], [5.133, 9.227, 2.839], [1.902, 3.967, 12.426], [7.836, 11.847, 9.112], [12.197, 5.11, 1.47], [1.256, 11.396, 4.188], [5.64, 1.991, 8.562], [11.603, 0.671, 0.516], [4.771, 11.312, 10.329]], "Te": [[2.198, 8.213, 9.095], [4.396, 5.271, 6.332], [4.686, 11.612, 6.232], [8.006, 12.884, 12.766], [8.039, 0.597, 6.386], [4.645, 12.889, 1.318], [6.614, 2.05, 4.522], [6.145, 7.452, 10.545], [11.904, 0.596, 7.226], [8.229, 5.558, 2.195], [0.195, 4.798, 6.18], [1.195, 1.736, 2.936]]}}, "run_times": ["a learned potential's quench at 0.5 K/ps in LAMMPS, 4 melts to a run, 4 runs (399 to 400 atoms): 7,209 to 7,844 s each on 4 vCPUs (AMD EPYC).", "a learned potential's quench of 6 small cells in LAMMPS (79 atoms): 376 s on 4 vCPUs (AMD EPYC).", "r²SCAN-D3 relaxation, 6 runs (78 to 80 atoms): 139 to 637 s each on 16 vCPUs (AMD EPYC, Intel Xeon).", "r²SCAN-D3 single point, 6 runs (78 to 80 atoms): 9 to 33 s each on 16 vCPUs (AMD EPYC, Intel Xeon).", "HSE06 single point, 6 runs (78 to 80 atoms): 30 to 69 s each on 16 vCPUs (AMD EPYC, Intel Xeon)."]}